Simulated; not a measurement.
{"formula": "Y2TaC2", "space_group": "C2/c", "property": "Bader charges", "method": {"name": "r²SCAN, with Bader's analysis of the density", "program": "our DFT code", "known_error": "In our tests on over 100 crystals, our DFT code's and VASP's mean charges of an element differed by 0.01 e in the median, and by about 0.3 e at most, in perchlorates, where our DFT code's match a calculation with all the electrons."}, "notes": ["A Bader charge is not an oxidation state: in a salt it's usually smaller, and in an alloy it also counts how the atoms share the space.", "Our own script averages the atoms' charges, and gives any maximum of the density on a bond between two like atoms of a non-metal or metalloid to those atoms.", "Electrons between the atoms, as in an electride, count as an atom's unless the density has a maximum there.", "The values leave out spin–orbit coupling."], "structure": {"cell": {"a": 5.883, "b": 10.563, "c": 5.83, "beta": 107.11}, "sites": [["Y", "4e", 0, 0.0829, 0.25], ["Y", "4e", 0, 0.7595, 0.25], ["Ta", "4e", 0, 0.4504, 0.25], ["C", "8f", 0.2181, 0.4251, 0.9977]], "relaxed_in": "r²SCAN", "starting_structure": "a guess, made by putting other elements into another crystal's structure, and relaxing or resizing it with learned potentials"}, "values": {"mean_charges_e": {"Y": 1.6, "Ta": 1.04, "C": -2.12}, "mean_basin_volumes_Å3": {"Y": 16.2, "Ta": 21.1, "C": 16.6}}, "ground_state": {"method": "r²SCAN", "program": "our DFT code", "energy_above_hull_meV_per_atom": 0, "magnetic_order": "none"}, "notes_on_the_results": {"notes": ["The remaining notes are on the crystal's structure and ground state.", "The crystal's relaxation began in space group P-1 with 10 atoms in the primitive cell, and ended within 0.03 Å of the higher symmetry of space group C2/c."]}, "run_times": {"this_property": ["Our DFT code, r²SCAN single point with Bader charges (10 atoms, 560 k-points): 21 s on 16 vCPUs (AMD EPYC)."]}}